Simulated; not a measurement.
{"series": "Adsorption of SiH4 on amorphous HfO₂", "what_changes": "how the surface is ended", "about": "These values are gathered from the members' own records, and the series may have further members that aren't given here. A pair of members is compared in the methods that have both. The methods disagree on it if two put it in opposite orders, each by more than any stated margin, and it's otherwise too close to tell if one is within that margin. Signs are counted likewise. A percentage is null where the mean size is within the margin. Agreement between methods doesn't show that they're right.", "quantities": [{"quantity": "adsorption energy, in eV", "methods_and_checks": ["Plane-wave PAW DFT, with one adsorbate in a periodic slab's cell. A learned potential proposed the poses, r²SCAN+rVV10 relaxed the best, and the other functionals took its lowest structure, which they relaxed again on metals and left as it was elsewhere, so another form may be lower in them. Each value is for the lowest structure found in which the adsorbate stays whole, counted from the clean slab and the free adsorbate, and is negative for binding. A member that reacted in every start, or in effect in its lowest structure, is missing. Reactions weren't searched for and no barrier was calculated, so a member with no remark on a lower product may be only metastable too. Members can also differ in their cell, as each one's coverage shows, and unlike surfaces in their slab's thickness and in how fully they're ended."], "members": [{"member": "bare amorphous HfO₂", "note": "0.8 per nm²; H bonded to the surface's Hf at 1.94 Å; the search also met a lower product of a reaction, at -1.50 eV in r²SCAN+rVV10; its class is unchecked against measurements", "r²SCAN+rVV10": -0.87, "rev-vdW-DF2": -0.56, "RPBE-D3": -0.4, "HSE06-D3": -1.04, "ωB97M-V": -0.87}, {"member": "amorphous HfO₂ with 6.7 F per nm²", "note": "0.8 per nm²; H partly bonded to the surface's Hf at 2.50 Å, reaching below the outermost atoms; counted from a metastable form of the clean slab; its class is unchecked against measurements", "r²SCAN+rVV10": -0.48, "rev-vdW-DF2": -0.39, "RPBE-D3": -0.44, "HSE06-D3": -0.57, "ωB97M-V": -0.53}, {"member": "amorphous HfO₂ with 6.7 OH per nm²", "note": "0.8 per nm²; H partly bonded to the surface's Hf at 2.63 Å, reaching below the outermost atoms; its class is unchecked against measurements", "r²SCAN+rVV10": -0.4, "rev-vdW-DF2": -0.33, "RPBE-D3": -0.39, "HSE06-D3": -0.51, "ωB97M-V": -0.45}], "agreement": {"margin": 0.05, "all methods": {"on_each_member's_sign": {"agree": 3, "disagree": 0}, "on_each_pair's_order": {"agree": 0, "disagree": 0, "too_close_to_tell": 3}}, "rev-vdW-DF2 against r²SCAN+rVV10": {"on_each_member's_sign": {"agree": 3, "disagree": 0}, "on_each_pair's_order": {"agree": 3, "disagree": 0}, "mean_difference": 0.157, "mean_absolute_difference_as_percent_of_the_mean_size": 26.9, "mean_absolute_difference_in_changes_between_members_as_percent_of_their_mean_size": 51.1}, "RPBE-D3 against r²SCAN+rVV10": {"on_each_member's_sign": {"agree": 3, "disagree": 0}, "on_each_pair's_order": {"agree": 0, "disagree": 0, "too_close_to_tell": 3}, "mean_difference": 0.173, "mean_absolute_difference_as_percent_of_the_mean_size": 29.7, "mean_absolute_difference_in_changes_between_members_as_percent_of_their_mean_size": 97.9}, "HSE06-D3 against r²SCAN+rVV10": {"on_each_member's_sign": {"agree": 3, "disagree": 0}, "on_each_pair's_order": {"agree": 3, "disagree": 0}, "mean_difference": -0.123, "mean_absolute_difference_as_percent_of_the_mean_size": 21.1, "mean_absolute_difference_in_changes_between_members_as_percent_of_their_mean_size": 17.0}, "ωB97M-V against r²SCAN+rVV10": {"on_each_member's_sign": {"agree": 3, "disagree": 0}, "on_each_pair's_order": {"agree": 3, "disagree": 0}, "mean_difference": -0.0333, "mean_absolute_difference_as_percent_of_the_mean_size": 5.7, "mean_absolute_difference_in_changes_between_members_as_percent_of_their_mean_size": 10.6}}}]}